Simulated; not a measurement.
{"series": "Selective deposition: MoCl₅ [molybdenum pentachloride] on a layer of each inhibitor on amorphous Al₂O₃ with 7.2 OH per nm²", "what_changes": "the inhibitor", "about": "These values are gathered from the members' own records, and the series may have further members that aren't given here. A pair of members is compared in the methods that have both. The methods disagree on it if two put it in opposite orders, each by more than any stated margin, and it's otherwise too close to tell if one is within that margin. Signs are counted likewise. A percentage is null where the mean size is within the margin. Agreement between methods doesn't show that they're right.", "quantities": [{"quantity": "the whole precursor's adsorption energy on the full layer, in eV", "methods_and_checks": ["Plane-wave PAW DFT on slabs in the DFT code. Learned potentials proposed the structures, r²SCAN+rVV10 converged them, and any other method is a single point on those. Energies have no zero-point terms. Each member has the fastest of its searched reactions, by transition-state theory at 250 °C and 10 Pa, so the sort can change along the series. A product can fall back until its by-product leaves, or until a further step uses it up, which is assumed to take a second. An H atom that splits off an arriving molecule on a metal is assumed not to return. The layer is one packing in a small periodic cell, on an ideal slab, and a missing molecule repeats in every cell. A real layer has a range of gaps, and boundaries and dirt, and can spread aside to make room. A co-reactant can also change it, as by hydrolysing a silane's remaining ligands. So these numbers don't say whether a real film grows. No barrier in a layer has been checked against a measurement. Forty cases on layers were searched again, from another seed and with twice the effort. In r²SCAN+rVV10, 76 bound states moved by 0.06 eV on average (5% of the binding), and three were lower by 0.2 to 0.9 eV. 126 reactions' tops moved by 0.15 eV (13% of their mean distance from the gas's level): 12 were lower by 0.2 to 1.3 eV, and 14 higher by 0.2 to 1.0. So the fastest rate at 250 °C moved over a hundredfold on 17 of 75 faces. Both searches share their potentials and their rules for sites, and can miss the same path. These are calculated steps on ideal slabs, and no forecast of whether or where a film grows, even where the methods agree. A rule that we built on such steps called 22 of 50 published cases of selective deposition rightly (44%), where always saying “no selectivity” gets 25."], "members": [{"member": "APTES [(3-aminopropyl)triethoxysilane]", "r²SCAN+rVV10": -2.01, "rev-vdW-DF2": -1.68, "optB88-vdW": -2.02, "HSE06-D3(BJ)": -2.2}, {"member": "AcOH [acetic acid]", "r²SCAN+rVV10": -1.28, "rev-vdW-DF2": -0.94, "optB88-vdW": -1.24, "HSE06-D3(BJ)": -1.22}, {"member": "BuPO₃H₂ [butylphosphonic acid]", "r²SCAN+rVV10": -0.52, "rev-vdW-DF2": -0.47, "optB88-vdW": -0.69, "HSE06-D3(BJ)": -0.61}, {"member": "CF₃COOH [trifluoroacetic acid]", "r²SCAN+rVV10": -0.87, "rev-vdW-DF2": -0.56, "HSE06-D3(BJ)": -0.76}, {"member": "CF₃C₂H₄SH [3,3,3-trifluoropropanethiol]", "r²SCAN+rVV10": -1.85, "rev-vdW-DF2": -1.67, "optB88-vdW": -2.0, "HSE06-D3(BJ)": -1.95}, {"member": "EtOH [ethanol]", "r²SCAN+rVV10": -1.02, "rev-vdW-DF2": -0.8, "optB88-vdW": -1.13, "HSE06-D3(BJ)": -0.99}, {"member": "EtSH [ethanethiol]", "r²SCAN+rVV10": -1.19, "rev-vdW-DF2": -1.04, "optB88-vdW": -1.27, "HSE06-D3(BJ)": -1.31}, {"member": "FC₆H₄NH₂ [4-fluoroaniline]", "note": "It's held by a transfer of charge, with no bond, and so this depends on its coverage.", "r²SCAN+rVV10": -1.19, "rev-vdW-DF2": -0.64, "optB88-vdW": -1.03, "HSE06-D3(BJ)": -1.4}, {"member": "HBpin [pinacolborane]", "r²SCAN+rVV10": -0.67, "rev-vdW-DF2": -0.61, "optB88-vdW": -0.89, "HSE06-D3(BJ)": -0.79}, {"member": "HCOOH [formic acid]", "r²SCAN+rVV10": -1.36, "rev-vdW-DF2": -1.2, "optB88-vdW": -1.47, "HSE06-D3(BJ)": -1.48}, {"member": "Hacac [acetylacetone (enol)]", "note": "It's held by a transfer of charge, with no bond, and so this depends on its coverage.", "r²SCAN+rVV10": -0.91, "rev-vdW-DF2": -0.81, "optB88-vdW": -1.07, "HSE06-D3(BJ)": -0.97}, {"member": "HexSH [hexanethiol]", "r²SCAN+rVV10": -0.55, "rev-vdW-DF2": -0.49, "optB88-vdW": -0.72, "HSE06-D3(BJ)": -0.57}, {"member": "Hhfac [hexafluoroacetylacetone (enol)]", "r²SCAN+rVV10": -0.5, "rev-vdW-DF2": -0.4, "optB88-vdW": -0.65, "HSE06-D3(BJ)": -0.46}, {"member": "IiPr [1,3-diisopropylimidazol-2-ylidene]", "r²SCAN+rVV10": -2.08, "rev-vdW-DF2": -1.88, "optB88-vdW": -2.21, "HSE06-D3(BJ)": -2.18}, {"member": "MeSH [methanethiol]", "r²SCAN+rVV10": -1.53, "rev-vdW-DF2": -1.42, "optB88-vdW": -1.64, "HSE06-D3(BJ)": -1.67}, {"member": "OctPO₃H₂ [octylphosphonic acid]", "r²SCAN+rVV10": -0.58, "rev-vdW-DF2": -0.48, "optB88-vdW": -0.73, "HSE06-D3(BJ)": -0.62}, {"member": "PhPO₃H₂ [phenylphosphonic acid]", "r²SCAN+rVV10": -0.81, "rev-vdW-DF2": -0.72, "optB88-vdW": -0.99, "HSE06-D3(BJ)": -0.98}, {"member": "PhSH [benzenethiol]", "r²SCAN+rVV10": -1.68, "rev-vdW-DF2": -1.49, "optB88-vdW": -1.79, "HSE06-D3(BJ)": -1.84}, {"member": "Si(nPr)Cl₃ [trichloro(propyl)silane]", "r²SCAN+rVV10": -0.83, "rev-vdW-DF2": -0.71, "optB88-vdW": -1.07, "HSE06-D3(BJ)": -1.05}, {"member": "SiH₃(nBu) [butylsilane]", "r²SCAN+rVV10": -1.05, "rev-vdW-DF2": -0.88, "optB88-vdW": -1.15, "HSE06-D3(BJ)": -1.27}, {"member": "SiMe(NMe₂)₃ [tris(dimethylamino)(methyl)silane]", "note": "It's held by a transfer of charge, with no bond, and so this depends on its coverage.", "r²SCAN+rVV10": -1.18, "rev-vdW-DF2": -0.87, "optB88-vdW": -1.14, "HSE06-D3(BJ)": -1.24}, {"member": "SiMe₂(C₂H₄CF₃)(NMe₂) [(dimethylamino)dimethyl(3,3,3-trifluoropropyl)silane]", "r²SCAN+rVV10": -0.85, "rev-vdW-DF2": -0.54, "optB88-vdW": -0.87, "HSE06-D3(BJ)": -0.89}, {"member": "SiMe₂(NMe₂)₂ [bis(dimethylamino)dimethylsilane]", "note": "It binds more strongly beyond a barrier to its entry.", "r²SCAN+rVV10": -0.68, "rev-vdW-DF2": -0.62, "optB88-vdW": -0.84, "HSE06-D3(BJ)": -0.66}, {"member": "SiMe₂(nBu)(NMe₂) [butyl(dimethylamino)dimethylsilane]", "r²SCAN+rVV10": -0.64, "rev-vdW-DF2": -0.57, "optB88-vdW": -0.83, "HSE06-D3(BJ)": -0.72}, {"member": "SiMe₂Cl₂ [dichlorodimethylsilane]", "r²SCAN+rVV10": -0.51, "rev-vdW-DF2": -0.47, "optB88-vdW": -0.67, "HSE06-D3(BJ)": -0.64}, {"member": "SiMe₃(NMe₂) [(dimethylamino)trimethylsilane]", "r²SCAN+rVV10": -0.68, "rev-vdW-DF2": -0.58, "optB88-vdW": -0.88, "HSE06-D3(BJ)": -0.83}, {"member": "aniline", "r²SCAN+rVV10": -0.64, "rev-vdW-DF2": -0.56, "optB88-vdW": -0.75, "HSE06-D3(BJ)": -0.61}, {"member": "benzotriazole", "r²SCAN+rVV10": -0.61, "rev-vdW-DF2": -0.53, "optB88-vdW": -0.74, "HSE06-D3(BJ)": -0.71}, {"member": "ethanedithiol [1,2-ethanedithiol]", "r²SCAN+rVV10": -1.34, "rev-vdW-DF2": -1.24, "optB88-vdW": -1.46, "HSE06-D3(BJ)": -1.49}, {"member": "iPrOH [isopropanol]", "r²SCAN+rVV10": -0.42, "rev-vdW-DF2": -0.37, "optB88-vdW": -0.56, "HSE06-D3(BJ)": -0.5}, {"member": "nPrCOOH [butanoic acid]", "r²SCAN+rVV10": -0.57, "rev-vdW-DF2": -0.52, "optB88-vdW": -0.75, "HSE06-D3(BJ)": -0.58}, {"member": "phenol", "r²SCAN+rVV10": -0.69, "rev-vdW-DF2": -0.62, "optB88-vdW": -0.86, "HSE06-D3(BJ)": -0.77}, {"member": "tBuCOOH [pivalic acid]", "r²SCAN+rVV10": -0.43, "rev-vdW-DF2": -0.36, "optB88-vdW": -0.57, "HSE06-D3(BJ)": -0.52}, {"member": "triazole [1,2,4-triazole]", "r²SCAN+rVV10": -1.7, "rev-vdW-DF2": -1.53, "optB88-vdW": -1.75, "HSE06-D3(BJ)": -1.76}]}, {"quantity": "the energy of the fastest reaction's top on the full layer, from the reactants, in eV"}, {"quantity": "the whole precursor's adsorption energy on the layer with one molecule missing, in eV", "methods_and_checks": ["Plane-wave PAW DFT on slabs in the DFT code. Learned potentials proposed the structures, r²SCAN+rVV10 converged them, and any other method is a single point on those. Energies have no zero-point terms. Each member has the fastest of its searched reactions, by transition-state theory at 250 °C and 10 Pa, so the sort can change along the series. A product can fall back until its by-product leaves, or until a further step uses it up, which is assumed to take a second. An H atom that splits off an arriving molecule on a metal is assumed not to return. The layer is one packing in a small periodic cell, on an ideal slab, and a missing molecule repeats in every cell. A real layer has a range of gaps, and boundaries and dirt, and can spread aside to make room. A co-reactant can also change it, as by hydrolysing a silane's remaining ligands. So these numbers don't say whether a real film grows. No barrier in a layer has been checked against a measurement. Forty cases on layers were searched again, from another seed and with twice the effort. In r²SCAN+rVV10, 76 bound states moved by 0.06 eV on average (5% of the binding), and three were lower by 0.2 to 0.9 eV. 126 reactions' tops moved by 0.15 eV (13% of their mean distance from the gas's level): 12 were lower by 0.2 to 1.3 eV, and 14 higher by 0.2 to 1.0. So the fastest rate at 250 °C moved over a hundredfold on 17 of 75 faces. Both searches share their potentials and their rules for sites, and can miss the same path. These are calculated steps on ideal slabs, and no forecast of whether or where a film grows, even where the methods agree. A rule that we built on such steps called 22 of 50 published cases of selective deposition rightly (44%), where always saying “no selectivity” gets 25."], "members": [{"member": "AcOH [acetic acid]", "r²SCAN+rVV10": -1.26, "rev-vdW-DF2": -1.02, "optB88-vdW": -1.31, "HSE06-D3(BJ)": -1.33}, {"member": "BuPO₃H₂ [butylphosphonic acid]", "r²SCAN+rVV10": -1.52, "rev-vdW-DF2": -1.21, "optB88-vdW": -1.51, "HSE06-D3(BJ)": -1.58}, {"member": "CF₃COOH [trifluoroacetic acid]", "r²SCAN+rVV10": -1.27, "rev-vdW-DF2": -0.98, "optB88-vdW": -1.32, "HSE06-D3(BJ)": -1.21}, {"member": "CF₃C₂H₄SH [3,3,3-trifluoropropanethiol]", "r²SCAN+rVV10": -1.94, "rev-vdW-DF2": -1.76, "optB88-vdW": -2.04, "HSE06-D3(BJ)": -2.03}, {"member": "EtOH [ethanol]", "r²SCAN+rVV10": -0.94, "rev-vdW-DF2": -0.8, "optB88-vdW": -1.1}, {"member": "EtSH [ethanethiol]", "r²SCAN+rVV10": -1.49, "rev-vdW-DF2": -1.29, "optB88-vdW": -1.55, "HSE06-D3(BJ)": -1.57}, {"member": "FC₆H₄NH₂ [4-fluoroaniline]", "r²SCAN+rVV10": -1.55, "rev-vdW-DF2": -0.83, "optB88-vdW": -1.22, "HSE06-D3(BJ)": -1.72}, {"member": "HBpin [pinacolborane]", "r²SCAN+rVV10": -1.4, "rev-vdW-DF2": -1.07, "optB88-vdW": -1.4, "HSE06-D3(BJ)": -1.47}, {"member": "HCOOH [formic acid]", "r²SCAN+rVV10": -1.51, "rev-vdW-DF2": -1.3, "optB88-vdW": -1.56, "HSE06-D3(BJ)": -1.59}, {"member": "Hacac [acetylacetone (enol)]", "note": "The full layer's own pose binds less well without the missing molecule.", "r²SCAN+rVV10": -0.75, "rev-vdW-DF2": -0.62, "optB88-vdW": -0.92, "HSE06-D3(BJ)": -0.74}, {"member": "HexSH [hexanethiol]", "r²SCAN+rVV10": -0.9, "rev-vdW-DF2": -0.71, "optB88-vdW": -1.05, "HSE06-D3(BJ)": -0.91}, {"member": "Hhfac [hexafluoroacetylacetone (enol)]", "r²SCAN+rVV10": -1.02, "rev-vdW-DF2": -0.57, "HSE06-D3(BJ)": -0.85}, {"member": "MeSH [methanethiol]", "r²SCAN+rVV10": -1.69, "rev-vdW-DF2": -1.53, "optB88-vdW": -1.75, "HSE06-D3(BJ)": -1.95}, {"member": "OctPO₃H₂ [octylphosphonic acid]", "r²SCAN+rVV10": -1.06, "rev-vdW-DF2": -0.91, "optB88-vdW": -1.27, "HSE06-D3(BJ)": -1.11}, {"member": "PhPO₃H₂ [phenylphosphonic acid]", "r²SCAN+rVV10": -1.13, "rev-vdW-DF2": -0.86, "optB88-vdW": -1.19, "HSE06-D3(BJ)": -1.26}, {"member": "PhSH [benzenethiol]", "r²SCAN+rVV10": -1.69, "rev-vdW-DF2": -1.55, "optB88-vdW": -1.83, "HSE06-D3(BJ)": -1.86}, {"member": "Si(nPr)Cl₃ [trichloro(propyl)silane]", "r²SCAN+rVV10": -1.38, "rev-vdW-DF2": -1.16, "optB88-vdW": -1.44, "HSE06-D3(BJ)": -1.54}, {"member": "SiH₃(nBu) [butylsilane]", "r²SCAN+rVV10": -1.27, "rev-vdW-DF2": -1.14, "optB88-vdW": -1.35, "HSE06-D3(BJ)": -1.44}, {"member": "SiMe(NMe₂)₃ [tris(dimethylamino)(methyl)silane]", "r²SCAN+rVV10": -2.2, "rev-vdW-DF2": -1.69, "optB88-vdW": -2.02, "HSE06-D3(BJ)": -2.38}, {"member": "SiMe₂(C₂H₄CF₃)(NMe₂) [(dimethylamino)dimethyl(3,3,3-trifluoropropyl)silane]", "r²SCAN+rVV10": -2.17, "rev-vdW-DF2": -1.9, "optB88-vdW": -2.22, "HSE06-D3(BJ)": -2.26}, {"member": "SiMe₂(NMe₂)₂ [bis(dimethylamino)dimethylsilane]", "r²SCAN+rVV10": -1.7, "rev-vdW-DF2": -1.49, "optB88-vdW": -1.74, "HSE06-D3(BJ)": -1.79}, {"member": "SiMe₂(nBu)(NMe₂) [butyl(dimethylamino)dimethylsilane]", "r²SCAN+rVV10": -1.22, "rev-vdW-DF2": -0.98, "optB88-vdW": -1.28, "HSE06-D3(BJ)": -1.32}, {"member": "SiMe₂Cl₂ [dichlorodimethylsilane]", "r²SCAN+rVV10": -0.64, "rev-vdW-DF2": -0.56, "optB88-vdW": -0.87, "HSE06-D3(BJ)": -0.86}, {"member": "SiMe₃(NMe₂) [(dimethylamino)trimethylsilane]", "r²SCAN+rVV10": -1.44, "rev-vdW-DF2": -1.22, "optB88-vdW": -1.56, "HSE06-D3(BJ)": -1.56}, {"member": "aniline", "r²SCAN+rVV10": -0.75, "rev-vdW-DF2": -0.62, "optB88-vdW": -0.85, "HSE06-D3(BJ)": -0.74}, {"member": "benzotriazole", "r²SCAN+rVV10": -1.56, "rev-vdW-DF2": -1.35, "optB88-vdW": -1.64, "HSE06-D3(BJ)": -1.54}, {"member": "iPrOH [isopropanol]", "r²SCAN+rVV10": -1.01, "rev-vdW-DF2": -0.79, "optB88-vdW": -1.11, "HSE06-D3(BJ)": -1.01}, {"member": "nPrCOOH [butanoic acid]", "r²SCAN+rVV10": -1.45, "rev-vdW-DF2": -1.2, "optB88-vdW": -1.56, "HSE06-D3(BJ)": -1.47}, {"member": "phenol", "r²SCAN+rVV10": -1.3, "rev-vdW-DF2": -1.1, "optB88-vdW": -1.42, "HSE06-D3(BJ)": -1.5}, {"member": "tBuCOOH [pivalic acid]", "r²SCAN+rVV10": -0.79, "rev-vdW-DF2": -0.71, "optB88-vdW": -1.02, "HSE06-D3(BJ)": -0.95}, {"member": "triazole [1,2,4-triazole]", "r²SCAN+rVV10": -1.75, "rev-vdW-DF2": -1.58, "optB88-vdW": -1.84, "HSE06-D3(BJ)": -1.89}]}, {"quantity": "the energy of the fastest reaction's top on the layer with one molecule missing, from the reactants, in eV"}]}